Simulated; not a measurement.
{"series": "Adsorption of the compounds MH4 on 4H-SiC(0001), with one OH on each top Si atom", "what_changes": "the central atom M", "about": "These values are gathered from the members' own records, and the series may have further members that aren't given here. A pair of members is compared in the methods that have both. The methods disagree on it if two put it in opposite orders, each by more than any stated margin, and it's otherwise too close to tell if one is within that margin. Signs are counted likewise. A percentage is null where the mean size is within the margin. Agreement between methods doesn't show that they're right.", "quantities": [{"quantity": "adsorption energy, in eV", "methods_and_checks": ["Plane-wave PAW DFT, with one adsorbate in a periodic slab's cell. A learned potential proposed the poses, r²SCAN+rVV10 relaxed the best, and the other functionals took its lowest structure, which they relaxed again on metals and left as it was elsewhere, so another form may be lower in them. Each value is for the lowest structure found in which the adsorbate stays whole, counted from the clean slab and the free adsorbate, and is negative for binding. A member that reacted in every start, or in effect in its lowest structure, is missing. Reactions weren't searched for and no barrier was calculated, so a member with no remark on a lower product may be only metastable too. Members can also differ in their cell, as each one's coverage shows, and unlike surfaces in their slab's thickness and in how fully they're ended."], "members": [{"member": "CH4", "note": "1.0 per nm²; no bond to the surface; its class is unchecked against measurements", "r²SCAN+rVV10": -0.13, "rev-vdW-DF2": -0.11, "RPBE-D3": -0.14, "HSE06-D3": -0.13, "ωB97M-V": -0.14}, {"member": "SiH4", "note": "1.0 per nm²; no bond to the surface; its class is unchecked against measurements", "r²SCAN+rVV10": -0.2, "rev-vdW-DF2": -0.18, "RPBE-D3": -0.2, "HSE06-D3": -0.24, "ωB97M-V": -0.23}, {"member": "GeH4", "note": "1.0 per nm²; no bond to the surface; its class is unchecked against measurements", "r²SCAN+rVV10": -0.2, "rev-vdW-DF2": -0.18, "RPBE-D3": -0.2, "HSE06-D3": -0.24, "ωB97M-V": -0.22}], "agreement": {"margin": 0.05, "all methods": {"on_each_member's_sign": {"agree": 3, "disagree": 0}, "on_each_pair's_order": {"agree": 2, "disagree": 0, "too_close_to_tell": 1}}, "rev-vdW-DF2 against r²SCAN+rVV10": {"on_each_member's_sign": {"agree": 3, "disagree": 0}, "on_each_pair's_order": {"agree": 2, "disagree": 0, "too_close_to_tell": 1}, "mean_difference": 0.02, "mean_absolute_difference_as_percent_of_the_mean_size": 11.3, "mean_absolute_difference_in_changes_between_members_as_percent_of_their_mean_size": null}, "RPBE-D3 against r²SCAN+rVV10": {"on_each_member's_sign": {"agree": 3, "disagree": 0}, "on_each_pair's_order": {"agree": 2, "disagree": 0, "too_close_to_tell": 1}, "mean_difference": -0.00333, "mean_absolute_difference_as_percent_of_the_mean_size": 1.9, "mean_absolute_difference_in_changes_between_members_as_percent_of_their_mean_size": null}, "HSE06-D3 against r²SCAN+rVV10": {"on_each_member's_sign": {"agree": 3, "disagree": 0}, "on_each_pair's_order": {"agree": 2, "disagree": 0, "too_close_to_tell": 1}, "mean_difference": -0.0267, "mean_absolute_difference_as_percent_of_the_mean_size": 15.1, "mean_absolute_difference_in_changes_between_members_as_percent_of_their_mean_size": null}, "ωB97M-V against r²SCAN+rVV10": {"on_each_member's_sign": {"agree": 3, "disagree": 0}, "on_each_pair's_order": {"agree": 2, "disagree": 0, "too_close_to_tell": 1}, "mean_difference": -0.02, "mean_absolute_difference_as_percent_of_the_mean_size": 11.3, "mean_absolute_difference_in_changes_between_members_as_percent_of_their_mean_size": null}}}]}